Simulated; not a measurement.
{"material": "I4/mmm SrO₂(001) on Pbcn CaNb₂O₆(010)", "family": "junctions of semiconductors and insulators", "design": {"substrate": "CaNb2O6", "film": "SrO2", "fit": 1}, "method": "One abrupt interface between two stoichiometric slabs in vacuum, at 0 K, with the film strained to the substrate. Indices are on the axes of each space group's standard setting. Each crystal was relaxed beforehand in r²SCAN+rVV10 in VASP. The learned potential PET-MAD ranked its faces and endings, and with D3 chose the arrangement, and but for magnetic metals and some other magnets set the film's thinning and inner displacements and each slab's far face, which DFT holds as they are. r²SCAN+rVV10 in our DFT code (PAW, 480 eV, dipole correction) relaxed up to 6 Å on each side of the interface, and the same atoms of each slab alone, for up to three pairs of endings. The values are those of the pair with the highest work of separation less the cost of its two cuts, which is the potential's less what the bare slabs gain in DFT. Band edges are those of the unstrained bulk crystals in HSE06, plus any spin–orbit shift from r²SCAN in VASP, lined up by the atoms' potentials in each slab's middle, and followed to the interface along any field there.", "check_against_measurements": {"summary": "The valence offsets were compared with published measurements on 103 pairs, whatever face was measured, and the conduction offsets on 40, many of them derived from measured gaps. They were 0.91 and 0.93 eV off (root mean square). Half of the valence offsets were within 0.38 eV, but 19 missed by over 1 eV, and the worst by 3.9 eV. Sorted afterwards, those with a face that is said to be made neutral by a partly filled plane, or with a warning of a field, did no better than predicting no change, and those with a gap of over 6 eV were about 1.2 eV off. The work and the dipole are unchecked. About a fifth of the library was added after this comparison: most of its magnets, ordered alloys and semimetals, every crystal of over 24 atoms, and those with Pr, Nd or a noble gas.", "properties": {"valence offset": {"bar": "missed, with a mean error in a change of 0.92 eV, against a bar of 0.35 and 1.76 for predicting no change", "least_change_taken_as_resolved": "0.95 eV"}, "conduction offset": {"bar": "missed, with a mean error in a change of 0.70 eV, against a bar of 0.35 and 1.42 for predicting no change", "least_change_taken_as_resolved": "0.95 eV"}}}, "known_limit": "Our DFT code often warns that a k-mesh, which is shifted off Γ, lacks the crystal's symmetry. For 107 bulk crystals with that warning, the HSE06 gaps were within 0.1 eV of VASP's. Its effect on the slabs is untested.", "warnings": ["Only those faces of CaNb₂O₆ that have small cells were tried, so it may have one of lower energy.", "Nothing tests how far the two crystals would react in time, or whether this interface could be grown. Other faces, endings or oxygen contents can give very different values."], "substrate": {"formula": "CaNb2O6", "space_group": "Pbcn", "lattice_lengths_A": [14.981, 5.737, 5.206], "face": "(010)", "cells_in_the_ending": 1, "outer_planes_before_relaxing": "O₄, Nb₂O₂ at 0.5 Å, Ca₂ at 1.0 Å, Nb₂O₂ at 1.5 Å", "on_the_relaxed_bare_face": "each element's outermost atom lies at a depth of 0.0 Å for O, 1.0 Å for Ca and 1.0 Å for Nb", "hse06_gap_eV": 5.28, "r2scan_rvv10_gap_without_spin_orbit_coupling_eV": 4.18, "spin_orbit_coupling_included": true, "bare_ionisation_energy_eV": 8.64, "bare_electron_affinity_eV": 3.35}, "film": {"formula": "SrO2", "space_group": "I4/mmm", "lattice_lengths_A": [3.532, 3.532, 6.64], "face": "(001)", "cells_in_the_ending": 1, "outer_planes_before_relaxing": "O, Sr at 0.7 Å, O at 1.5 Å", "on_the_relaxed_bare_face": "each element's outermost atom lies at a depth of 0.0 Å for O and 0.8 Å for Sr", "note": "The lattice lengths are the unstrained crystal's, and the bare levels the strained film's.", "hse06_gap_eV": 4.7, "r2scan_rvv10_gap_without_spin_orbit_coupling_eV": 3.46, "spin_orbit_coupling_included": true, "bare_ionisation_energy_eV": 6.0, "bare_electron_affinity_eV": 1.3}, "fit": "6 cells of SrO₂(001) on 1 of CaNb₂O₆(010), with [110] along [001], in 78.0 Å² and 234 atoms; the film is strained by +4.2% and +0.0% in the plane and −0.8% along its normal", "values": {"valence_offset_eV": 1.26, "conduction_offset_eV": 0.68, "work_of_separation_J_per_m2": 0.97, "shortest_distance_across_A": 2.17, "interface_dipole_eV": -1.38, "alignment": "staggered (type II), with the lower conduction edge in CaNb₂O₆ and the higher valence edge in SrO₂"}, "standard_errors": {}, "definitions": {"valence_offset_eV": "The film's valence edge less the substrate's.", "conduction_offset_eV": "The film's conduction edge less the substrate's.", "work_of_separation_J_per_m2": "The energy to part the interface into two relaxed slabs, with the film still strained.", "shortest_distance_across_A": "The shortest distance between an atom of the substrate and one of the film.", "interface_dipole_eV": "How far joining raises the film's levels against the substrate's, from where a common vacuum level puts them."}, "search": ["the learned potential PET-MAD, with D3's dispersion, relaxed 32 placings, and has a work of separation of 0.94 J/m² for this one", "CaNb₂O₆ ends, before relaxing and in one cell of its face, in O₄, Nb₂O₂ at 0.5 Å, Ca₂ at 1.0 Å, Nb₂O₂ at 1.5 Å", "SrO₂ ends, before relaxing and in one cell of its face, in O, Sr at 0.7 Å, O at 1.5 Å"], "other_endings": [], "bonding": "shortest distance across 2.17 Å (O–Nb, the film's atom first); contacts within 1.17 times their covalent radii and 0.7 Å of both atoms' shortest: O–Nb 1.3 per nm² at 2.17 Å, Sr–O 7.7 per nm² at 2.41–2.69 Å, O–Ca 1.3 per nm² at 2.66 Å", "structure": {"cell_A": [[5.206, 0.0, 0.0], [0.0, 14.981, 0.0], [0.0, 0.0, 53.76]], "symbols": "O O O O O O Nb Nb Ca Ca Nb Nb O O O O O O O O O O O O Nb Nb Ca Ca Nb Nb O O O O O O O O O O O O Nb Nb Ca Ca Nb Nb O O O O O O O O O O O O Nb Nb Ca Ca Nb Nb O O O O O O O O O O O O Nb Nb Ca Ca Nb Nb O O O O O O O O O O O O Nb Nb Ca Ca Nb Nb O O O O O O O O O O O O Nb Nb Ca Ca Nb Nb O O O O O O O Sr O O Sr O O Sr O O Sr O O Sr O O Sr O O Sr O O Sr O O Sr O O Sr O O Sr O O Sr O O Sr O O Sr O O Sr O O Sr O O Sr O O Sr O O Sr O O Sr O O Sr O O Sr O O Sr O O Sr O O Sr O O Sr O O Sr O O Sr O O Sr O O Sr O O Sr O O Sr O O Sr O O Sr O O Sr O O Sr O", "substrate_atoms": 126, "positions_from_the_learned_potential_A": [[2.27, 13.39, 7.45], [0.32, 1.59, 7.45], [3.01, 8.97, 7.69], [4.8, 6.01, 7.69], [4.85, 11.35, 7.89], [2.95, 3.64, 7.89], [1.14, 12.49, 8.48], [1.45, 2.49, 8.47], [1.3, 7.49, 8.46], [3.9, 14.98, 8.65], [3.77, 10.05, 8.87], [4.03, 4.93, 8.87], [2.17, 11.18, 9.39], [0.43, 3.8, 9.39], [0.38, 13.77, 9.49], [2.22, 1.21, 9.48], [0.05, 9.01, 9.53], [2.56, 5.98, 9.54], [5.18, 6.03, 10.38], [2.63, 8.95, 10.38], [4.76, 1.37, 10.51], [3.04, 13.61, 10.51], [3.14, 3.83, 10.78], [4.67, 11.15, 10.78], [1.46, 5.07, 11.09], [1.15, 9.91, 11.09], [1.3, 14.98, 11.29], [3.9, 7.49, 11.61], [4.15, 2.49, 11.77], [3.66, 12.5, 11.76], [0.61, 3.67, 12.12], [2.0, 11.31, 12.12], [2.09, 6.21, 12.31], [0.51, 8.78, 12.3], [2.68, 1.48, 12.47], [5.13, 13.5, 12.48], [2.54, 13.5, 13.25], [0.06, 1.48, 13.25], [3.09, 8.82, 13.4], [4.72, 6.16, 13.4], [4.56, 11.34, 13.65], [3.25, 3.64, 13.65], [1.04, 12.51, 13.94], [1.56, 2.47, 13.94], [1.3, 7.49, 14.15], [3.9, 0.0, 14.44], [3.64, 9.96, 14.66], [4.16, 5.02, 14.66], [1.96, 11.13, 14.94], [0.65, 3.85, 14.94], [0.49, 13.65, 15.19], [2.11, 1.33, 15.19], [5.15, 8.97, 15.34], [2.66, 6.01, 15.34], [0.06, 6.01, 16.12], [2.54, 8.97, 16.12], [4.72, 1.33, 16.27], [3.09, 13.65, 16.27], [3.25, 3.85, 16.52], [4.56, 11.13, 16.52], [1.56, 5.02, 16.8], [1.04, 9.96, 16.8], [1.3, 0.0, 17.02], [3.9, 7.49, 17.31], [4.16, 2.47, 17.52], [3.64, 12.51, 17.52], [0.65, 3.64, 17.81], [1.96, 11.34, 17.81], [2.11, 6.16, 18.06], [0.49, 8.82, 18.06], [2.66, 1.48, 18.21], [5.15, 13.5, 18.21], [2.54, 13.5, 18.99], [0.06, 1.48, 18.99], [3.09, 8.82, 19.14], [4.72, 6.16, 19.14], [4.56, 11.34, 19.39], [3.25, 3.64, 19.39], [1.04, 12.51, 19.67], [1.56, 2.47, 19.67], [1.3, 7.49, 19.89], [3.9, 0.0, 20.18], [3.64, 9.96, 20.39], [4.16, 5.02, 20.39], [1.96, 11.13, 20.67], [0.65, 3.85, 20.67], [0.49, 13.65, 20.92], [2.11, 1.33, 20.92], [5.15, 8.97, 21.08], [2.66, 6.01, 21.08], [0.08, 6.02, 21.85], [2.54, 8.98, 21.85], [4.7, 1.28, 22.08], [3.1, 13.65, 21.97], [3.23, 3.83, 22.22], [4.56, 11.13, 22.26], [1.56, 5.03, 22.55], [1.05, 9.99, 22.54], [1.33, 14.94, 22.73], [3.93, 7.54, 23.01], [4.09, 2.46, 23.26], [3.68, 12.55, 23.24], [0.59, 3.65, 23.56], [1.98, 11.36, 23.57], [2.2, 6.17, 23.77], [0.5, 8.83, 23.78], [2.56, 1.54, 23.95], [5.14, 13.53, 23.94], [2.53, 13.57, 24.66], [5.14, 1.56, 24.88], [3.07, 8.81, 24.91], [4.87, 6.2, 24.75], [4.71, 11.31, 25.12], [3.07, 3.78, 24.97], [1.12, 12.47, 25.44], [1.45, 2.59, 25.43], [1.34, 7.5, 25.58], [3.84, 14.93, 25.88], [3.78, 9.93, 26.11], [4.09, 5.07, 25.88], [2.31, 11.39, 26.44], [0.44, 3.95, 26.46], [0.44, 13.67, 26.6], [2.32, 1.6, 26.64], [5.2, 9.01, 26.74], [2.94, 6.2, 26.72], [0.37, 14.0, 46.31], [2.98, 14.0, 45.52], [0.37, 14.0, 44.81], [2.86, 14.0, 43.0], [0.39, 14.0, 42.26], [3.11, 14.0, 41.53], [0.51, 14.0, 39.73], [3.11, 14.0, 38.98], [0.51, 14.0, 38.24], [3.11, 14.0, 36.44], [0.51, 14.0, 35.69], [3.11, 14.0, 34.94], [0.51, 14.0, 33.15], [2.98, 14.01, 32.38], [0.25, 13.99, 31.68], [3.11, 14.05, 29.8], [0.38, 14.01, 29.09], [2.89, 14.07, 28.31], [0.37, 4.01, 46.31], [2.98, 4.01, 45.52], [0.37, 4.01, 44.81], [2.86, 4.02, 43.0], [0.39, 4.02, 42.26], [3.11, 4.02, 41.53], [0.51, 4.02, 39.73], [3.11, 4.02, 38.98], [0.51, 4.02, 38.24], [3.11, 4.02, 36.44], [0.51, 4.02, 35.69], [3.11, 4.02, 34.94], [0.51, 4.02, 33.15], [3.0, 4.01, 32.4], [0.28, 4.02, 31.68], [3.19, 3.99, 29.89], [0.43, 3.95, 29.07], [2.96, 3.97, 28.42], [2.98, 1.51, 46.31], [0.38, 1.52, 45.52], [2.98, 1.52, 44.81], [0.25, 1.52, 43.0], [2.99, 1.52, 42.26], [0.51, 1.52, 41.53], [3.11, 1.52, 39.73], [0.51, 1.52, 38.98], [3.11, 1.52, 38.24], [0.51, 1.52, 36.44], [3.11, 1.52, 35.69], [0.51, 1.52, 34.94], [3.11, 1.52, 33.15], [0.36, 1.51, 32.39], [2.82, 1.51, 31.69], [0.41, 1.49, 29.89], [2.91, 1.53, 29.14], [0.11, 1.48, 28.43], [0.37, 9.0, 46.31], [2.98, 9.01, 45.52], [0.37, 9.01, 44.81], [2.86, 9.01, 43.0], [0.39, 9.01, 42.26], [3.11, 9.01, 41.53], [0.51, 9.01, 39.73], [3.11, 9.01, 38.98], [0.51, 9.01, 38.24], [3.11, 9.01, 36.44], [0.51, 9.01, 35.69], [3.11, 9.01, 34.94], [0.51, 9.01, 33.15], [3.02, 9.02, 32.47], [0.3, 8.97, 31.67], [3.17, 8.96, 29.29], [0.5, 9.0, 29.11], [2.7, 9.4, 27.94], [2.98, 6.51, 46.31], [0.38, 6.51, 45.52], [2.98, 6.51, 44.81], [0.25, 6.51, 43.0], [2.99, 6.51, 42.26], [0.51, 6.51, 41.53], [3.11, 6.51, 39.73], [0.51, 6.51, 38.98], [3.11, 6.51, 38.24], [0.51, 6.51, 36.44], [3.11, 6.51, 35.69], [0.51, 6.51, 34.94], [3.11, 6.51, 33.15], [0.4, 6.49, 32.37], [2.9, 6.59, 31.67], [0.52, 6.44, 29.82], [3.04, 6.39, 29.13], [0.29, 6.49, 28.34], [2.98, 11.5, 46.31], [0.38, 11.5, 45.52], [2.98, 11.5, 44.81], [0.25, 11.51, 43.0], [2.99, 11.51, 42.26], [0.51, 11.51, 41.53], [3.11, 11.51, 39.73], [0.51, 11.51, 38.98], [3.11, 11.51, 38.24], [0.51, 11.51, 36.44], [3.11, 11.51, 35.69], [0.51, 11.51, 34.94], [3.11, 11.51, 33.15], [0.38, 11.51, 32.39], [2.85, 11.45, 31.68], [0.45, 11.44, 29.94], [2.85, 11.64, 29.07], [0.09, 11.54, 28.5]], "relaxed_positions_A": [[2.27, 13.39, 7.45], [0.32, 1.59, 7.45], [3.01, 8.97, 7.69], [4.8, 6.01, 7.69], [4.85, 11.35, 7.89], [2.95, 3.64, 7.89], [1.14, 12.49, 8.48], [1.45, 2.49, 8.47], [1.3, 7.49, 8.46], [3.9, 14.98, 8.65], [3.77, 10.05, 8.87], [4.03, 4.93, 8.87], [2.17, 11.18, 9.39], [0.43, 3.8, 9.39], [0.38, 13.77, 9.49], [2.22, 1.21, 9.48], [0.05, 9.01, 9.53], [2.56, 5.98, 9.54], [5.18, 6.03, 10.38], [2.63, 8.95, 10.38], [4.76, 1.37, 10.51], [3.04, 13.61, 10.51], [3.14, 3.83, 10.78], [4.67, 11.15, 10.78], [1.46, 5.07, 11.09], [1.15, 9.91, 11.09], [1.3, 14.98, 11.29], [3.9, 7.49, 11.61], [4.15, 2.49, 11.77], [3.66, 12.5, 11.76], [0.61, 3.67, 12.12], [2.0, 11.31, 12.12], [2.09, 6.21, 12.31], [0.51, 8.78, 12.3], [2.68, 1.48, 12.47], [5.13, 13.5, 12.48], [2.54, 13.5, 13.25], [0.06, 1.48, 13.25], [3.09, 8.82, 13.4], [4.72, 6.16, 13.4], [4.56, 11.34, 13.65], [3.25, 3.64, 13.65], [1.04, 12.51, 13.94], [1.56, 2.47, 13.94], [1.3, 7.49, 14.15], [3.9, 0.0, 14.44], [3.64, 9.96, 14.66], [4.16, 5.02, 14.66], [1.96, 11.13, 14.94], [0.65, 3.85, 14.94], [0.49, 13.65, 15.19], [2.11, 1.33, 15.19], [5.15, 8.97, 15.34], [2.66, 6.01, 15.34], [0.06, 6.01, 16.12], [2.54, 8.97, 16.12], [4.72, 1.33, 16.27], [3.09, 13.65, 16.27], [3.25, 3.85, 16.52], [4.56, 11.13, 16.52], [1.56, 5.02, 16.8], [1.04, 9.96, 16.8], [1.3, 0.0, 17.02], [3.9, 7.49, 17.31], [4.16, 2.47, 17.52], [3.64, 12.51, 17.52], [0.65, 3.64, 17.81], [1.96, 11.34, 17.81], [2.11, 6.16, 18.06], [0.49, 8.82, 18.06], [2.66, 1.48, 18.21], [5.15, 13.5, 18.21], [2.54, 13.5, 18.99], [0.06, 1.48, 18.99], [3.09, 8.82, 19.14], [4.72, 6.16, 19.14], [4.56, 11.34, 19.39], [3.25, 3.64, 19.39], [1.04, 12.51, 19.67], [1.56, 2.47, 19.67], [1.3, 7.49, 19.89], [3.9, 0.0, 20.18], [3.64, 9.96, 20.39], [4.16, 5.02, 20.39], [1.96, 11.13, 20.67], [0.65, 3.85, 20.67], [0.49, 13.65, 20.92], [2.11, 1.33, 20.92], [5.15, 8.97, 21.08], [2.66, 6.01, 21.08], [0.07, 6.01, 21.86], [2.54, 8.98, 21.86], [4.7, 1.29, 22.09], [3.1, 13.65, 21.97], [3.23, 3.83, 22.23], [4.57, 11.14, 22.25], [1.56, 5.02, 22.55], [1.05, 9.99, 22.55], [1.33, 14.95, 22.75], [3.92, 7.53, 23.03], [4.1, 2.46, 23.28], [3.68, 12.55, 23.25], [0.59, 3.65, 23.57], [1.99, 11.36, 23.56], [2.17, 6.17, 23.77], [0.48, 8.84, 23.78], [2.55, 1.56, 23.95], [5.17, 13.51, 23.92], [2.56, 13.57, 24.67], [5.14, 1.56, 24.88], [3.05, 8.82, 24.9], [4.84, 6.19, 24.81], [4.72, 11.32, 25.13], [3.07, 3.79, 25.02], [1.12, 12.48, 25.44], [1.45, 2.6, 25.44], [1.32, 7.51, 25.6], [3.84, 14.95, 25.94], [3.77, 9.93, 26.11], [4.06, 5.08, 25.96], [2.31, 11.4, 26.43], [0.44, 3.92, 26.47], [0.45, 13.68, 26.59], [2.31, 1.59, 26.64], [5.2, 9.01, 26.73], [2.88, 6.22, 26.73], [0.35, 13.98, 46.25], [2.96, 13.99, 45.45], [0.35, 13.99, 44.74], [2.84, 13.99, 42.93], [0.37, 13.99, 42.19], [3.09, 13.99, 41.46], [0.49, 13.99, 39.67], [3.09, 13.99, 38.92], [0.49, 13.99, 38.17], [3.09, 13.99, 36.37], [0.49, 13.99, 35.62], [3.09, 13.99, 34.88], [0.49, 13.99, 33.08], [2.96, 14.0, 32.33], [0.23, 13.98, 31.62], [3.09, 14.04, 29.76], [0.37, 13.99, 29.06], [2.91, 14.06, 28.27], [0.35, 4.0, 46.25], [2.96, 4.0, 45.45], [0.35, 4.0, 44.74], [2.84, 4.0, 42.93], [0.37, 4.0, 42.19], [3.09, 4.0, 41.46], [0.49, 4.0, 39.67], [3.09, 4.0, 38.92], [0.49, 4.0, 38.17], [3.09, 4.0, 36.37], [0.49, 4.0, 35.62], [3.09, 4.0, 34.88], [0.49, 4.0, 33.08], [2.99, 3.99, 32.34], [0.28, 4.02, 31.61], [3.19, 3.97, 29.82], [0.44, 3.92, 29.03], [3.0, 3.98, 28.34], [2.96, 1.5, 46.25], [0.36, 1.5, 45.45], [2.96, 1.5, 44.74], [0.23, 1.51, 42.93], [2.97, 1.51, 42.19], [0.49, 1.51, 41.46], [3.09, 1.51, 39.67], [0.49, 1.51, 38.92], [3.09, 1.51, 38.17], [0.49, 1.51, 36.37], [3.09, 1.51, 35.62], [0.49, 1.51, 34.88], [3.09, 1.51, 33.08], [0.34, 1.5, 32.33], [2.78, 1.5, 31.63], [0.38, 1.48, 29.83], [2.92, 1.52, 29.12], [0.08, 1.45, 28.36], [0.35, 8.99, 46.25], [2.96, 8.99, 45.45], [0.35, 8.99, 44.74], [2.84, 9.0, 42.93], [0.37, 9.0, 42.19], [3.09, 9.0, 41.46], [0.49, 9.0, 39.67], [3.09, 9.0, 38.92], [0.49, 9.0, 38.17], [3.09, 9.0, 36.37], [0.49, 9.0, 35.62], [3.09, 9.0, 34.88], [0.49, 9.0, 33.08], [3.0, 9.01, 32.43], [0.28, 8.95, 31.61], [3.16, 8.96, 29.27], [0.48, 9.01, 29.09], [2.69, 9.38, 27.91], [2.96, 6.49, 46.25], [0.36, 6.5, 45.45], [2.96, 6.5, 44.74], [0.23, 6.5, 42.93], [2.97, 6.5, 42.19], [0.49, 6.5, 41.46], [3.09, 6.5, 39.67], [0.49, 6.5, 38.92], [3.09, 6.5, 38.17], [0.49, 6.5, 36.37], [3.09, 6.5, 35.62], [0.49, 6.5, 34.88], [3.09, 6.5, 33.08], [0.39, 6.48, 32.32], [2.89, 6.59, 31.61], [0.48, 6.41, 29.72], [3.03, 6.4, 29.13], [0.21, 6.48, 28.24], [2.96, 11.49, 46.25], [0.36, 11.49, 45.45], [2.96, 11.49, 44.74], [0.23, 11.49, 42.93], [2.97, 11.49, 42.19], [0.49, 11.49, 41.46], [3.09, 11.49, 39.67], [0.49, 11.49, 38.92], [3.09, 11.49, 38.17], [0.49, 11.49, 36.37], [3.09, 11.49, 35.62], [0.49, 11.49, 34.88], [3.09, 11.49, 33.08], [0.36, 11.5, 32.33], [2.83, 11.43, 31.61], [0.42, 11.45, 29.88], [2.85, 11.62, 29.06], [0.06, 11.51, 28.43]], "largest_force_eV_per_A": 0.047}, "run_times": ["structure search with the learned potential PET-MAD and D3 (234 atoms): 490 s on 16 vCPUs (Intel Xeon).", "r²SCAN+rVV10 potentials and edges of a bulk crystal in our DFT code, 2 runs (3 to 36 atoms): 7 to 12 s each on 16 vCPUs (AMD EPYC, Intel Xeon).", "HSE06 band edges of a bulk crystal in our DFT code (36 atoms): 21 s on 60 vCPUs (AMD EPYC).", "HSE06 band edges of a bulk crystal in our DFT code (3 atoms): 8 s on 16 vCPUs (Intel Xeon).", "r²SCAN+rVV10 relaxation of a slab in our DFT code, 3 runs (108 to 234 atoms): 131 to 2,126 s each on 16 vCPUs (Intel Xeon).", "r²SCAN+rVV10 single point of a slab in our DFT code, 3 runs (108 to 234 atoms): 97 to 283 s each on 16 vCPUs (AMD EPYC, Intel Xeon)."]}